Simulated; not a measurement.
{"material": "Fd-3m C(111) on R-3m Bi₂Te₃(0001)", "family": "junctions of semiconductors and insulators", "design": {"substrate": "Bi2Te3", "film": "C", "fit": 1}, "method": "One abrupt interface between two stoichiometric slabs in vacuum, at 0 K, with the film strained to the substrate. Indices are on the axes of each space group's standard setting. Each crystal was relaxed beforehand in r²SCAN+rVV10 in VASP. The learned potential PET-MAD ranked its faces and endings, and with D3 chose the arrangement, and but for magnetic metals and some other magnets set the film's thinning and inner displacements and each slab's far face, which DFT holds as they are. r²SCAN+rVV10 in our DFT code (PAW, 480 eV, dipole correction) relaxed up to 6 Å on each side of the interface, and the same atoms of each slab alone, for up to three pairs of endings. The values are those of the pair with the highest work of separation less the cost of its two cuts, which is the potential's less what the bare slabs gain in DFT. A bare slab of diamond, Si, Ge or SiC is then run again, as a single point, from parallel spins on its atoms that lack a fourth neighbour. If that lowers it by over 0.02 J/m², the joined cell is run from the same start. A cell that spin lowers by over 0.005 J/m², and leaves with a force of over 0.3 eV/Å, is relaxed again with it, and each cell's lowest state counts. That is done for the first pair of endings, and for any other that trails it by less than the first's bare slabs gain plus 0.15 J/m², and their ranking then counts each joined cell's gain too. Band edges are those of the unstrained bulk crystals in HSE06, plus any spin–orbit shift, lined up by the atoms' potentials in each slab's middle, and followed to the interface along any field there. The spin–orbit shifts of Bi₂Te₃ are HSE06's own, on that build. They're how far the whole zone's edges move, against the mean potential, when the coupling is turned on.", "check_against_measurements": {"summary": "The valence offsets were compared with published measurements on 103 pairs, whatever face was measured, and the conduction offsets on 40, many of them derived from measured gaps. They were 0.91 and 0.93 eV off (root mean square). Half of the valence offsets were within 0.38 eV, but 19 missed by over 1 eV, and the worst by 3.9 eV. Sorted afterwards, those with a face that is said to be made neutral by a partly filled plane, or with a warning of a field, did no better than predicting no change, and those with a gap of over 6 eV were about 1.2 eV off. The work and the dipole are unchecked. About a fifth of the library was added after this comparison: most of its magnets, ordered alloys and semimetals, every crystal of over 24 atoms, and those with Pr, Nd or a noble gas.", "properties": {"valence offset": {"bar": "missed, with a mean error in a change of 0.92 eV, against a bar of 0.35 and 1.76 for predicting no change", "least_change_taken_as_resolved": "0.95 eV"}, "conduction offset": {"bar": "missed, with a mean error in a change of 0.70 eV, against a bar of 0.35 and 1.42 for predicting no change", "least_change_taken_as_resolved": "0.95 eV"}}}, "known_limit": "Our DFT code often warns that a k-mesh, which is shifted off Γ, lacks the crystal's symmetry. For 107 bulk crystals with that warning, the HSE06 gaps were within 0.1 eV of VASP's. Its effect on the slabs is untested.", "warnings": ["Nothing tests how far the two crystals would react in time, or whether this interface could be grown. Other faces, endings or oxygen contents can give very different values."], "caution": "Some of these results are doubtful; see the notes after them.", "substrate": {"formula": "Bi2Te3", "space_group": "R-3m", "lattice_lengths_A": [4.393, 4.393, 31.582], "face": "(0001)", "cells_in_the_ending": 1, "outer_planes_before_relaxing": "Te, Bi at 1.7 Å", "on_the_relaxed_bare_face": "each element's outermost atom lies at a depth of 0.0 Å for Te and 1.7 Å for Bi", "hse06_gap_eV": 0.08, "r2scan_rvv10_gap_without_spin_orbit_coupling_eV": 0.72, "spin_orbit_coupling_included": true, "bare_ionisation_energy_eV": 5.29, "bare_electron_affinity_eV": 5.21}, "film": {"formula": "C", "space_group": "Fd-3m", "lattice_lengths_A": [3.559, 3.559, 3.559], "face": "(111)", "cells_in_the_ending": 1, "outer_planes_before_relaxing": "C, C at 0.5 Å, C at 2.1 Å, C at 2.6 Å", "note": "The lattice lengths are the unstrained crystal's, and the bare levels the strained film's.", "hse06_gap_eV": 5.3, "r2scan_rvv10_gap_without_spin_orbit_coupling_eV": 4.34, "spin_orbit_coupling_included": false, "bare_ionisation_energy_eV": 6.41, "bare_electron_affinity_eV": 1.11}, "fit": "3 cells of C(111) on 1 of Bi₂Te₃(0001), with [11-2] along [1-210], in 16.7 Å² and 60 atoms; the film is strained by +0.8% and +0.8% in the plane and +0.0% along its normal", "values": {"valence_offset_eV": null, "conduction_offset_eV": null, "work_of_separation_J_per_m2": null, "shortest_distance_across_A": null, "interface_dipole_eV": null, "alignment": null}, "standard_errors": {}, "definitions": {"valence_offset_eV": "The film's valence edge less the substrate's.", "conduction_offset_eV": "The film's conduction edge less the substrate's.", "work_of_separation_J_per_m2": "The energy to part the interface into two relaxed slabs, with the film still strained.", "shortest_distance_across_A": "The shortest distance between an atom of the substrate and one of the film.", "interface_dipole_eV": "How far joining raises the film's levels against the substrate's, from where a common vacuum level puts them."}, "search": ["Bi₂Te₃ ends, before relaxing and in one cell of its face, in Te, Bi at 1.7 Å", "C ends, before relaxing and in one cell of its face, in C, C at 0.5 Å, C at 2.1 Å, C at 2.6 Å", "the far face of C, away from the interface, is capped with hydrogen, which the count of atoms includes"], "other_endings": [], "bonding": null, "structure": {"cell_A": [[4.393, 0.0, 0.0], [-2.197, 3.805, 0.0], [0.0, 0.0, 60.48]], "symbols": "Te Bi Te Bi Te Te Bi Te Bi Te Te Bi Te Bi Te C C C C C C C C C C C C C C H C C C C C C C C C C C C C C H C C C C C C C C C C C C C C H", "substrate_atoms": 15, "positions_from_the_learned_potential_A": [[0.01, 0.0, 7.89], [2.2, 1.27, 9.6], [0.0, 2.54, 11.66], [0.0, 0.0, 13.7], [2.2, 1.27, 15.42], [0.0, 2.54, 18.43], [2.2, 3.8, 20.15], [2.2, 1.27, 22.18], [0.0, 2.54, 24.22], [2.2, 3.8, 25.94], [2.2, 1.27, 28.95], [-0.0, 2.54, 30.67], [-2.19, 3.8, 32.69], [2.15, 1.26, 34.74], [-0.04, 2.52, 36.73], [2.13, 3.78, 51.49], [2.86, 2.52, 51.01], [2.86, 2.52, 49.47], [-0.8, 3.78, 48.96], [-0.8, 3.78, 47.42], [2.13, 3.78, 46.91], [2.13, 3.78, 45.36], [2.86, 2.52, 44.85], [2.86, 2.52, 43.31], [-0.8, 3.78, 42.79], [-0.8, 3.79, 41.25], [2.13, 3.78, 40.74], [2.13, 3.78, 39.08], [2.91, 2.52, 38.71], [2.13, 3.78, 52.59], [2.13, 1.25, 51.49], [0.67, 3.78, 51.01], [0.67, 3.78, 49.47], [3.59, 1.25, 48.96], [3.59, 1.25, 47.42], [2.13, 1.25, 46.91], [2.13, 1.25, 45.36], [0.67, 3.78, 44.85], [0.67, 3.78, 43.31], [3.59, 1.25, 42.79], [3.59, 1.24, 41.25], [2.13, 1.25, 40.74], [2.13, 1.25, 39.07], [0.64, 3.74, 38.72], [2.13, 1.25, 52.59], [-0.07, 2.52, 51.49], [0.67, 1.25, 51.01], [0.67, 1.25, 49.47], [1.4, 2.52, 48.96], [1.4, 2.52, 47.42], [-0.07, 2.52, 46.91], [-0.07, 2.52, 45.36], [0.67, 1.25, 44.85], [0.67, 1.25, 43.31], [1.4, 2.52, 42.79], [1.4, 2.52, 41.25], [-0.07, 2.52, 40.78], [-0.07, 2.52, 39.28], [0.64, 1.29, 38.71], [-0.07, 2.52, 52.59]], "relaxed_positions_A": [[0.01, 0.0, 7.89], [2.2, 1.27, 9.6], [0.0, 2.54, 11.66], [0.0, 0.0, 13.7], [2.2, 1.27, 15.42], [0.0, 2.54, 18.43], [2.2, 3.8, 20.15], [2.2, 1.27, 22.18], [0.0, 2.54, 24.22], [2.2, 3.8, 25.94], [2.2, 1.27, 28.95], [0.0, 2.54, 30.67], [-2.22, 3.8, 32.75], [2.12, 1.27, 34.79], [-0.08, 2.54, 36.59], [2.13, 3.79, 51.46], [2.86, 2.52, 50.98], [2.86, 2.52, 49.44], [-0.8, 3.79, 48.92], [-0.8, 3.79, 47.39], [2.13, 3.79, 46.87], [2.13, 3.79, 45.33], [2.86, 2.52, 44.82], [2.86, 2.52, 43.28], [-0.8, 3.79, 42.76], [-0.8, 3.8, 41.22], [2.13, 3.79, 40.7], [2.13, 3.79, 39.08], [2.9, 2.53, 38.69], [2.13, 3.79, 52.56], [2.13, 1.26, 51.46], [0.66, 3.79, 50.98], [0.66, 3.79, 49.44], [3.59, 1.26, 48.92], [3.59, 1.26, 47.39], [2.13, 1.26, 46.87], [2.13, 1.26, 45.33], [0.66, 3.79, 44.82], [0.66, 3.79, 43.28], [3.59, 1.26, 42.76], [3.59, 1.25, 41.22], [2.13, 1.26, 40.71], [2.13, 1.26, 39.05], [0.65, 3.76, 38.7], [2.13, 1.26, 52.56], [-0.07, 2.52, 51.46], [0.66, 1.26, 50.98], [0.66, 1.26, 49.44], [1.4, 2.52, 48.92], [1.4, 2.52, 47.39], [-0.07, 2.52, 46.87], [-0.07, 2.52, 45.33], [0.66, 1.26, 44.82], [0.66, 1.26, 43.28], [1.4, 2.52, 42.76], [1.4, 2.53, 41.22], [-0.07, 2.52, 40.74], [-0.07, 2.53, 39.21], [0.64, 1.29, 38.7], [-0.07, 2.53, 52.56]], "largest_force_eV_per_A": 0.143}, "spins_of_the_dangling_bonds": ["from a start with parallel spins, and in our DFT code's spheres, the 3 atoms with dangling bonds on C's joining face keep 0.09 to 0.21 µB, of both signs, when it's bare, and 0.01 to 0.09 µB in the joined cell", "spin on the dangling bonds of its joining face lowers C's bare slab by 0.37 J/m², once it's relaxed again", "starting the dangling bonds with spin lowers the joined cell by 0.06 J/m²"], "notes_on_the_results": {"warnings": ["Spin–orbit coupling may close or invert Bi₂Te₃'s gap, so its edges may be out by a few tenths of an eV.", "Alone, the slab of C has states deep in its gap, as a face that isn't fully reconstructed does. Its bare levels, the dipole and the work may therefore be far from a real surface's, and so may the line-up where the crystals hardly bond.", "The joined cell has next to no gap in r²SCAN, so the offsets depend on how the states there are filled.", "The dangling bonds' spins were started only in the collinear ways that the method names, on structures that were found without them. r²SCAN often favours magnetism too much, and the real face may have none.", "The comparison with measurements had no search of the whole zone, and took every spin–orbit shift from r²SCAN, so it doesn't test how the edges of Bi₂Te₃ are found here."], "why_null": "Values of work_of_separation_J_per_m2, interface_dipole_eV, valence_offset_eV, conduction_offset_eV, shortest_distance_across_A, alignment and bonding that aren't known to be sound are left out."}, "run_times": ["structure search with the learned potential PET-MAD and D3 (60 atoms): 132 s on 16 vCPUs (Intel Xeon).", "r²SCAN+rVV10 potentials and edges of a bulk crystal in our DFT code, 2 runs (2 to 5 atoms): 7 s each on 16 vCPUs (AMD EPYC).", "HSE06 band edges of a bulk crystal in our DFT code, 2 runs (2 to 5 atoms): 4 to 10 s each on 16 vCPUs (AMD EPYC).", "r²SCAN+rVV10 relaxation of a slab in our DFT code, 3 runs (15 to 60 atoms): 18 to 195 s each on 16 vCPUs (Intel Xeon).", "r²SCAN+rVV10 single point of a slab in our DFT code, 3 runs (15 to 60 atoms): 17 to 52 s each on 16 vCPUs (Intel Xeon).", "r²SCAN+rVV10 single point of a slab, from further starts of its spins, in our DFT code, 3 runs (45 to 60 atoms): 18 to 133 s each on 16 vCPUs (AMD EPYC).", "r²SCAN+rVV10 relaxation of a slab, from further starts of its spins, in our DFT code (45 atoms): 60 s on 16 vCPUs (AMD EPYC).", "HSE06 band edges of Bi₂Te₃, at listed points and over the zone, in our DFT code (5 atoms): 14 s on 16 vCPUs (AMD EPYC).", "HSE06 band edges of Bi₂Te₃ over the zone, without and with spin–orbit coupling, each started from r²SCAN, in our DFT code (5 atoms): 174 s on 16 vCPUs (Intel Xeon).", "HSE06 band edges of C, at listed points and over the zone, in our DFT code (2 atoms): 6 s on 16 vCPUs (AMD EPYC)."]}